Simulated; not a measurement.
{"formula": "Sr2CeCu2S5", "space_group": "C2/m", "property": "effective masses", "method": {"name": "r²SCAN without spin–orbit coupling or phonons, as the bare bands' conductivity masses, averaged over each edge's carriers at 300 K", "program": "The DFT code and BoltzTraP2 26.3.1"}, "notes": ["A carrier's mass is the harmonic mean over directions.", "The distance to the next band is the least at one k-point, among the states within 0.1 eV of the edge.", "Values are capped at 50 mₑ. A heavier mass is only rough, and the interpolation's noise can make it far too light.", "Coordinates of k are in the reciprocal axes of the conventional cell.", "The remaining notes are on the crystal's structure and ground state.", "r²SCAN leaves the 4f electron of trivalent Ce at the Fermi level, which can make an insulator a metal. A partly filled 4f shell has several states in r²SCAN, and a calculation can end in one that is up to 0.1 eV per atom above the lowest.", "r²SCAN puts Cu's and Ag's filled d levels too high, so such a compound's gap is typically 0.6 to 1.1 eV too narrow, and can close."], "caution": "Some of these results are doubtful; see the notes after them.", "values": {"electron_mass_mₑ": 20, "electron_masses_by_direction_mₑ": {"along b": 7.2, "at 13° from [10−1]": "over 50", "at 8° from [101]": "over 50"}, "electron_density_of_states_mass_mₑ": 22, "effective_density_of_conduction_states_at_300_K_per_cm3": 2.6e+21, "conduction_bottom_at": "zone-boundary point k = (0.5, 0.5, 0)", "distance_to_the_next_conduction_band_eV": 0.01, "hole_mass_mₑ": 1.6, "hole_masses_by_direction_mₑ": {"along b": 0.8, "at 3° from a": 1.8, "at 3° from the normal to the ab plane": 16}, "hole_density_of_states_mass_mₑ": 2.5, "effective_density_of_valence_states_at_300_K_per_cm3": 1e+20, "valence_top_at": "Γ", "distance_to_the_next_valence_band_eV": 0.0}, "structure": {"cell": {"a": 13.052, "b": 3.999, "c": 9.296, "beta": 115.61}, "sites": [["Sr", "4i", 0.1719, 0, 0.6942], ["Ce", "2a", 0, 0, 0], ["Cu", "4i", 0.4417, 0, 0.7014], ["S", "2d", 0, 0.5, 0.5], ["S", "4i", 0.155, 0, 0.3103], ["S", "4i", 0.3842, 0, 0.0744]], "relaxed_in": "r²SCAN", "starting_structure": "a guess, made by putting other elements into another crystal's structure, and relaxing or resizing it with learned potentials"}, "ground_state": {"method": "r²SCAN", "program": "dft", "energy_above_hull_meV_per_atom": 0, "magnetic_order": "none"}, "notes_on_the_results": {"notes": ["Electrons, whose edge lies at the zone-boundary point k = (0.5, 0.5, 0): 7.20 mₑ along b, 100 at 13° from [10−1] and 260 at 8° from [101], with a harmonic mean of 19.7. Their density-of-states mass, with all bands and valleys, is 21.9 mₑ. At the edge's own wavevector, the next band lies 0.05 eV higher. Among the states within 0.1 eV of the edge, that vertical distance falls to about 0.01 eV.", "The gap of these bands, 0.38 eV, is well under HSE06's with spin–orbit coupling, 1.21, so their edges may be other states than the real ones, or have other shapes.", "The conduction band may be cerium's 4f, which r²SCAN misplaces.", "The remaining notes are on the crystal's structure and ground state.", "Its Ce comes out tetravalent, with no moment, which is doubtful in a compound without N, O, F or Cl: in our tests Ce was trivalent in all 30 such compounds that had a gap and a measured structure, though most of their formulas ask for that. So the real crystal, if it exists, may have moments on Ce, and then a narrower gap or none, whatever the method's usual error."], "on_the_method": {"known_error": "We have no test on bands as narrow as its electrons', whose masses depend strongly on the functional, and whose real carriers often hop as small polarons."}}, "run_times": {"this_property": ["r²SCAN single point with band energies, 5 runs (10 atoms, 108 k-points): from 8 s (bands at 85 k-points) to 26 s (bands at 320 k-points) on 16 vCPUs (Intel Xeon), summing to 87 s.", "BoltzTraP2, band interpolation and Boltzmann transport (10 atoms, 9 bands, 602 irreducible k-points): 7 s on 4 vCPUs (Intel Xeon).", "Together these used 24 vCPU-minutes."]}}